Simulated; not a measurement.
{"series": "Pairs of Sn on a site of Ga with a defect on a site of Ga in wurtzite GaN, at the charge +1", "what_changes": "the partner", "about": "These values are gathered from the members' own records, and the series may have further members that aren't given here. A pair of members is compared in the methods that have both. The methods disagree on it if two put it in opposite orders, each by more than any stated margin, and it's otherwise too close to tell if one is within that margin. Signs are counted likewise. A percentage is null where the mean size is within the margin. Agreement between methods doesn't show that they're right.", "quantities": [{"quantity": "the relaxation volume with the Fermi level tied to the conduction band's edge, in Å³", "methods_and_checks": ["Plane-wave PAW DFT, from supercells' stresses, with each method on its own lattice. Against measurements, and as a share of their mean size, HSE06 missed the volumes of 12 dopants in Si, Ge, GaAs and diamond by 20% on average, the pressure shifts of 16 levels in Si, Ge, GaAs and InP by 19%, and the traceless dipoles of 6 defects in Si and diamond by 26%, with every clear sign right. Most of those levels' shifts are largely the band's own. No other host was checked, and so no oxide or nitride."], "members": [{"member": "Ca on a site of Ga", "HSE06": 23.7, "DD-r²SCAN": 23.5, "HSEsol": 22.8}, {"member": "Cd on a site of Ga", "HSE06": 21.5, "DD-r²SCAN": 21.5, "HSEsol": 20.6}, {"member": "Fe on a site of Ga", "HSE06": 13.7, "DD-r²SCAN": 13.8, "r²SCAN": 13.7}, {"member": "Li on a site of Ga", "HSE06": 15.5, "DD-r²SCAN": 15.4, "r²SCAN": 13.3}, {"member": "Mn on a site of Ga", "HSE06": 14.1, "DD-r²SCAN": 14.2, "r²SCAN": 14.1}], "agreement": {"margin": 0.7, "all methods": {"on_each_member's_sign": {"agree": 5, "disagree": 0}, "on_each_pair's_order": {"agree": 7, "disagree": 1, "too_close_to_tell": 2}}, "DD-r²SCAN against HSE06": {"on_each_member's_sign": {"agree": 5, "disagree": 0}, "on_each_pair's_order": {"agree": 9, "disagree": 0, "too_close_to_tell": 1}, "mean_difference": -0.02, "mean_absolute_difference_as_percent_of_the_mean_size": 0.6, "mean_absolute_difference_in_changes_between_members_as_percent_of_their_mean_size": 2.9}, "r²SCAN against HSE06": {"on_each_member's_sign": {"agree": 3, "disagree": 0}, "on_each_pair's_order": {"agree": 0, "disagree": 1, "too_close_to_tell": 2}, "mean_difference": -0.733, "mean_absolute_difference_as_percent_of_the_mean_size": 5.1, "mean_absolute_difference_in_changes_between_members_as_percent_of_their_mean_size": 122.2}, "HSEsol against HSE06": {"on_each_member's_sign": {"agree": 2, "disagree": 0}, "on_each_pair's_order": {"agree": 1, "disagree": 0}, "mean_difference": -0.9, "mean_absolute_difference_as_percent_of_the_mean_size": 4.0, "mean_absolute_difference_in_changes_between_members_as_percent_of_their_mean_size": 0.0}}}]}